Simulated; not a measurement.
{"title": "Diffusion of C through Ta, as an interstitial", "series": ["C in elemental metals, between the sites", "Light impurities in Ta, between the sites"], "method": "Plane-wave PAW DFT in VASP 6.6.1, in a neutral periodic cell of the ideal crystal, of fixed size, with no spin–orbit coupling. The supercells have no spin, though PBEsol tested the guest's main structures for a moment. The learned potentials PET-OMat-S 1.0 and PET-MAD-S 1.6 proposed structures and shaped the optimiser's steps, and give none of the values. r²SCAN relaxed them with quicker settings: a coarse 2×2×2 k-mesh, a smearing of 0.2 eV, a cutoff of 400 eV, and softer PAW datasets, some with fewer semicore shells. Those also gave the guest's force constants, by central differences with the host held still. Its final energies are single points at 500 eV, with the recommended or harder datasets, on a 4×4×4 mesh in the coarse mesh's density (Harris's energy), extrapolated from a smearing of 0.1 eV to none. For those each structure was given any symmetry that it had within 0.1 Å, and stretched to those datasets' lattice, which was relaxed at 800 eV. r²SCAN+rVV10, PBEsol and RPBE gave single points at those structures on the coarse mesh, stretched to each one's own lattice (for r²SCAN+rVV10 only to first order, by the pressure), and take r²SCAN's correction for the mesh and its force constants. Each relaxed its own gases and elements.", "search": "Between them the potentials found 2 forms and tried 27 paths. r²SCAN's runs on those that could matter numbered 3 for single points, 1 for relaxations and 1 for searches for saddles. Each new saddle that converged was followed down to its ends. Twenty random cases were searched again, harder and from another seed but with the same potentials. They gave no path that was over 0.02 eV (1%) lower. The guest may push out a host atom that stays near, but the crystal has no other defect. In a real film, grain boundaries are often much faster than the lattice.", "definitions": "A migration barrier is the highest saddle of the lowest path found on which the guest can travel without end in those directions, over its lowest form. Directions are on the conventional cell's three axes. The diffusivity is a lone interstitial's, from harmonic transition-state theory for each hop found, summed over the crystal's network of them. It counts only the guest's own vibrations, and leaves out the host's, tunnelling, recrossing, expansion, melting and changes of phase. The theory fails where a barrier is under a few kT, and an error of 0.1 eV is 0.75 decades at 400 °C. The activation energy and D₀ are those of the tangent to ln D against 1/kT. The permeability is the interstitials' steady flux times a film's thickness, with 1 bar of each named gas on one side and no guest on the other. It assumes a dilute solution, surfaces in equilibrium with the gases, and that no compound of the guest forms, so under a reactive gas it's only a coefficient, to be scaled down to the guest's real activity. A relaxation volume is the defect's swelling of the crystal at a fixed shape: the rise in the cell's pressure times its volume, over the bulk modulus for an even scaling of the perfect crystal. A free crystal's can differ much where the crystal is anisotropic or its atoms shift under pressure, and a small one even in sign. The strain energy is roughly what the even swelling would release, and hasn't been taken off.", "known_errors": "The main method was set against measurements of B, C, N or O in metals, few of which are the metals of chips: 17 activation energies were off by 11% on average (0.16 eV, at worst 0.59, and 8 too high), and their changes between hosts by 43%, with the right sign in 26 of the 27 large ones; 14 diffusivities were off by 1.3 decades on average (at worst 2.8, and 2 too high). That missed our marks for the diffusivities. Any other quantity here is unchecked. In tests, a still finer mesh moved barriers by up to 0.04 eV (3%) in eight cases, harder datasets at 600 eV by up to 0.01 eV (1%) in six, and a self-consistent density by as much in five. The fine mesh's own correction can be 0.2 eV (about 10%), so the path that the coarse one chose may not be quite the lowest. The cell's size wasn't tested. Relaxation volumes come from the coarse mesh, and were up to 12% off for five interstitials, and probably about 20% for copper's vacancy, though one doubtful test gave 50%. A hop that seemed to lie well under the highest had only one single point, which can miss its top.", "host": {"name": "Ta", "structure": "body-centred cubic", "space_group": "Im-3m (229)", "r²SCAN lattice constants, Å": [3.308, 3.308, 3.308], "r²SCAN bulk modulus, under a uniform stretch with no relaxation, GPa": 202, "supercell": "108 sites, about 14 Å or more from their images"}, "traps": "In r²SCAN, a vacancy binds this guest by 0.44 eV. Such traps lower the effective diffusivity, but not the steady permeation by interstitials.", "values": {"migration barrier in all three dimensions, eV": {"static": {"r²SCAN": 1.55, "r²SCAN+rVV10": 1.56, "PBEsol": 1.56, "RPBE": 1.48}, "with zero-point energies": {"r²SCAN": 1.51, "r²SCAN+rVV10": 1.52, "PBEsol": 1.52, "RPBE": 1.45}}, "agreement": "r²SCAN, r²SCAN+rVV10, PBEsol and RPBE put the lowest static barrier from 1.48 to 1.56 eV, a spread of 5% of r²SCAN's value.", "diffusivity": {"log₁₀ D, with D in m²/s": {"100 °C": {"r²SCAN": -27.4, "r²SCAN+rVV10": -27.5, "PBEsol": -27.5, "RPBE": -26.4}, "400 °C": {"r²SCAN": -18.1, "r²SCAN+rVV10": -18.2, "PBEsol": -18.2, "RPBE": -17.6}, "800 °C": {"r²SCAN": -13.8, "r²SCAN+rVV10": -13.8, "PBEsol": -13.8, "RPBE": -13.5}}, "activation energy at 400 °C, eV": {"r²SCAN": 1.54, "r²SCAN+rVV10": 1.55, "PBEsol": 1.55, "RPBE": 1.48}, "log₁₀ D₀ at 400 °C, with D₀ in m²/s": {"r²SCAN": -6.5, "r²SCAN+rVV10": -6.5, "PBEsol": -6.5, "RPBE": -6.5}}, "log₁₀ of the permeability, in atoms m⁻¹ s⁻¹": {"under CH₄ and H₂": {"100 °C": {"r²SCAN": 11.0, "r²SCAN+rVV10": 12.4, "PBEsol": 6.7, "RPBE": 8.0}, "400 °C": {"r²SCAN": 18.5, "r²SCAN+rVV10": 19.2, "PBEsol": 16.1, "RPBE": 16.8}, "800 °C": {"r²SCAN": 22.2, "r²SCAN+rVV10": 22.7, "PBEsol": 20.7, "RPBE": 21.1}}}}, "the lowest form, in r²SCAN": {"form": "The guest lies 1.65 Å from the nearest site, which is one of Ta.", "guest's nearest atoms' distances, Å": {"Ta": [2.05, 2.05, 2.23, 2.23, 2.23, 2.23]}, "guest's Bader charge, e": -1.95, "guest's Bader volume, Å³": 10.6, "quanta of the guest's vibrations, meV": [68, 68, 102], "relaxation volume, Å³": 8.5, "strain energy of the fixed cell, eV": 0.02, "atoms around the guest (x y z from it, Å)": "Ta -2.05 0.00 0.00; Ta 2.05 0.00 0.00; Ta 0.00 -1.57 -1.57; Ta 0.00 1.57 -1.57; Ta 0.00 -1.57 1.57; Ta 0.00 1.57 1.57; Ta 1.68 0.00 -3.30; Ta 1.68 -3.30 0.00"}, "the highest saddle for travel in all three dimensions, in r²SCAN": {"on a hop in which": "the guest moves 1.65 Å", "form": "The guest lies 1.85 Å from the nearest site, which is one of Ta.", "guest's nearest atoms' distances, Å": {"Ta": [2.06, 2.06, 2.06, 2.06]}, "guest's Bader charge, e": -1.72, "guest's Bader volume, Å³": 11.2, "quanta of the guest's vibrations across the path, meV": [82, 82], "relaxation volume, Å³": 9.3, "strain energy of the fixed cell, eV": 0.03, "atoms around the guest (x y z from it, Å)": "Ta -1.87 -0.87 0.00; Ta 0.00 0.86 -1.87; Ta 1.87 -0.87 0.00; Ta 0.00 0.86 1.87; Ta 0.00 -2.45 -1.66; Ta 0.00 -2.45 1.66; Ta -1.66 2.45 0.00; Ta 1.66 2.45 0.00"}, "path": {"about": "These hops can be repeated without end, with any steps between forms that differ by under 0.35 Å, which are taken to have no barrier and aren't listed. Energies here are r²SCAN's with the quicker settings, which can be 0.1 eV or more off, over form A, which is the lowest. A form with no energy wasn't fully relaxed in DFT, and its shape may be a learned potential's.", "forms": {"A": {"energy, eV": 0.0, "form": "The guest lies 1.65 Å from the nearest site, which is one of Ta.", "guest's nearest atoms' distances, Å": {"Ta": [2.05, 2.05, 2.23, 2.23, 2.23, 2.23]}}}, "hops": [{"from": "A", "to": "A", "in which": "the guest moves 1.65 Å", "top, eV": 1.57}]}, "run_times": ["a perfect crystal, relaxed in r²SCAN in VASP, 4 runs (1 to 2 atoms): 37 to 83 s each on 32 vCPUs (AMD EPYC, Intel Xeon).", "a perfect crystal, relaxed in PBEsol in VASP, 3 runs (1 to 2 atoms): 37 to 65 s each on 32 vCPUs (AMD EPYC, Intel Xeon).", "a perfect crystal, relaxed in RPBE in VASP, 3 runs (1 to 2 atoms): 35 to 56 s each on 32 vCPUs (AMD EPYC, Intel Xeon).", "a perfect crystal, relaxed in r²SCAN+rVV10 in VASP, 3 runs (1 to 2 atoms): 51 to 73 s each on 32 vCPUs (AMD EPYC).", "a reference gas, relaxed in r²SCAN in VASP, with its vibrations, 2 runs (2 to 5 atoms): 197 to 443 s each on 16 vCPUs (AMD EPYC).", "a reference gas, relaxed in PBEsol in VASP, with its vibrations, 2 runs (2 to 5 atoms): 195 to 223 s each on 16 vCPUs (AMD EPYC).", "a reference gas, relaxed in RPBE in VASP, with its vibrations, 2 runs (2 to 5 atoms): 90 to 269 s each on 16 vCPUs (AMD EPYC, Intel Xeon).", "a reference gas, relaxed in r²SCAN+rVV10 in VASP, with its vibrations, 2 runs (2 to 5 atoms): 550 to 2,214 s each on 16 vCPUs (AMD EPYC).", "single points in r²SCAN and r²SCAN+rVV10 in VASP, with Bader charges by critic2, and r²SCAN's levels on the fine mesh, 3 runs (108 to 109 atoms): 4,232 to 5,344 s each on 32 vCPUs (AMD EPYC).", "a PBEsol single point in VASP, on the coarse mesh, 3 runs (108 to 109 atoms): 1,259 to 1,483 s each on 16 vCPUs (AMD EPYC, Intel Xeon).", "a RPBE single point in VASP, on the coarse mesh, 3 runs (108 to 109 atoms): 1,043 to 1,387 s each on 16 vCPUs (AMD EPYC).", "a search for forms and paths with the learned potential PET-OMat-S 1.0, which only proposes structures (109 atoms): 228 s on 8 vCPUs (Intel Xeon).", "a search for forms and paths with the learned potential PET-MAD-S 1.6, which only proposes structures (109 atoms): 478 s on 8 vCPUs (AMD EPYC).", "the choice of the next runs, with any further paths from the learned potential PET-OMat-S 1.0, 3 runs: 2 to 3 s each on 4 vCPUs (AMD EPYC).", "a r²SCAN single point in VASP, to screen a proposed structure, 3 runs (109 atoms): 1,444 to 1,823 s each on 16 vCPUs (AMD EPYC).", "a r²SCAN relaxation in VASP, with the guest's force constants (109 atoms): 3,775 s on 32 vCPUs (Intel Xeon).", "a r²SCAN search for a saddle in VASP, with the guest's force constants and a descent to its ends (109 atoms): 6,864 s on 32 vCPUs (AMD EPYC).", "PBEsol single points in VASP, with and without spin, 2 runs (109 atoms): 3,814 to 4,598 s each on 16 vCPUs (AMD EPYC)."]}